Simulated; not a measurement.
{"property": "how strain changes a point defect's energies", "host": "zinc-blende BAs", "formula": "BAs", "defect": "Be on a site of B paired with Si on a site of B", "symbol": "Be_B–Si_B", "method": "Plane-wave PAW DFT, in a supercell of 256 sites with one k-point away from Γ, Gaussian smearing of 0.01 eV and no symmetry, at 0 K and without vibrations, dispersion or spin–orbit coupling. Each charge starts from its own lowest site, structure and spin, which a search of many sites, rebonded shapes and random moves had found in r²SCAN and HSE06, without strain and with an older build. HSE06 relaxed the atoms to 0.005 eV/Å without strain, and to 0.01 at each strain of the series. DD-r²SCAN and r²SCAN each moved the atoms again, without strain. Each method has its own lattice and elastic constants, and its cutoff's middle is 390 eV in HSE06, 450 eV in DD-r²SCAN and 450 eV in r²SCAN. DD-r²SCAN is a dielectric-dependent global hybrid on r²SCAN, whose 10.7% of exact exchange is the inverse of r²SCAN's optical permittivity. G₀W₀ gives only the slope of the host's gap, on r²SCAN's orbitals and lattice and among 6×6×6 k-points. Each relaxed cell was searched for lower electronic states. A strained one starts from the unstrained structure and magnetic order, so another form may come lower under strain. Dipoles come from the stress less the perfect supercell's, averaged over the defect's own symmetry.", "known_error": "Against measurements, and as a share of their mean size, HSE06 missed the volumes of 12 dopants in Si, Ge, GaAs and diamond by 20% on average, the pressure shifts of 16 levels in Si, Ge, GaAs and InP by 19%, and the traceless dipoles of 6 defects in Si and diamond by 26%, with every clear sign right. Most of those levels' shifts are largely the band's own. No other host was checked, and so no oxide or nitride.", "definitions": "Strain and stress are positive in tension. The conventional cell's a lies along x and its b in the plane of x and y, and tensors are listed as xx, yy, zz, yz, xz and xy. The elastic dipole is minus the formation energy's slope in the strain, with the atoms' chemical potentials fixed. The relaxation volume is that energy's slope in the pressure, where 1 Å³ is 6.24 meV/GPa. It's the crystal's change of volume at a fixed number of sites. An atom's listed neighbours are only its nearest, and may leave out bonds that are over about a tenth longer. Under biaxial strain the crystal is a film on the named plane with a free face, and under uniaxial stress a bar along the named direction with free sides, both by linear elasticity. Slopes are for the printed orientation under each equivalent plane or direction. The series takes at each sign the one that lowers the energy most, as if the defect could turn.", "notes": [], "host_crystal": {"space_group": "F-43m", "a_b_c_Å": {"HSE06": [4.771, 4.771, 4.771], "DD-r²SCAN": [4.773, 4.773, 4.773], "r²SCAN": [4.785, 4.785, 4.785]}, "volume_per_atom_Å3": {"HSE06": 13.58, "DD-r²SCAN": 13.6, "r²SCAN": 13.69}, "bulk_modulus_GPa": {"HSE06": 146, "DD-r²SCAN": 145, "r²SCAN": 140}, "elastic_constants_in_HSE06_GPa": {"C11": 296, "C12": 71, "C44": 160}, "band_gap_eV": {"HSE06": 1.82, "DD-r²SCAN": 1.87, "r²SCAN": 1.38}, "gap_under_pressure_meV_per_GPa": {"HSE06": -6.7, "DD-r²SCAN": -6.5, "r²SCAN": -7.0, "G₀W₀": -5.5}}, "states": [{"charge": 0, "net_spin_μB": 0, "structure_in_HSE06": {"point_group_within_0.04_Å": "m", "in_words": "One Be has 4 As at 2.12 to 2.13 Å, and lies on a site of B, which in the perfect crystal has 4 neighbours at a mean 2.07 Å. One Si has 4 As at 2.26 to 2.28 Å, and lies on a site of B, which in the perfect crystal has 4 neighbours at a mean 2.07 Å.", "nearest_atoms_Å": ["Be -1.21 0.02 1.21", "Si 1.21 -0.02 -1.21", "As 0.07 1.24 2.41", "As -0.07 -1.37 0.07", "As -2.41 1.24 -0.07", "As -2.42 -1.23 2.42", "As 2.53 -1.30 -2.53", "As -0.10 1.31 -2.52", "As 2.52 1.31 0.10"]}, "Bader_charges_and_volumes_in_HSE06": "Be +1.53 e and 2.2 Å³; Si +1.91 e and 8.9 Å³; the perfect host's As -0.20 e and 18.5 Å³; the perfect host's B +0.20 e and 8.7 Å³", "elastic_dipole_eV": {"HSE06": [16.9, 17.8, 16.9, -0.1, 0.7, 0.1], "DD-r²SCAN": [16.9, 17.8, 16.9, -0.1, 0.7, 0.1], "r²SCAN": [16.6, 17.4, 16.6, -0.1, 0.6, 0.1]}, "relaxation_volume_Å3": {"HSE06": 18.9, "DD-r²SCAN": 19.1, "r²SCAN": 19.2}, "slopes_of_the_formation_energy": {"meV_per_%_of_biaxial_strain": {"(0 0 1), (1 0 0)": {"HSE06": -267, "DD-r²SCAN": -270, "r²SCAN": -264}, "(0 1 0)": {"HSE06": -253, "DD-r²SCAN": -257, "r²SCAN": -251}}, "meV_per_%_of_strain_under_uniaxial_stress": {"[1 1 0], [0 1 -1], [1 0 1]": {"HSE06": -132, "DD-r²SCAN": -133, "r²SCAN": -130}, "[1 -1 0], [0 1 1]": {"HSE06": -130, "DD-r²SCAN": -132, "r²SCAN": -129}, "[1 0 -1]": {"HSE06": -118, "DD-r²SCAN": -120, "r²SCAN": -117}}}}], "agreement_of_the_methods": "Each of the defect's volumes and slopes has 3 methods. Of the 6 that aren't close to zero, they agree on every sign, and their range is a median 2% of the largest size.", "series_in_HSE06": {"hydrostatic_pressure": {"volume_change_%": [-1.5, 0.0, 1.5], "pressure_GPa": [2.26, 0.0, -2.11], "band_gap_eV": [1.804, 1.819, 1.834], "charge_0": {"change_in_formation_energy_meV": [261, 0, -255], "mean_distance_from_Be_to_its_4_nearest_As_Å": [2.114, 2.126, 2.138], "mean_distance_from_Si_to_its_4_nearest_As_Å": [2.264, 2.274, 2.283]}}, "biaxial_strain_on_(0 0 1)_unless_another_is_named": {"strain_%": [-2.0, -1.0, 0.0, 1.0, 2.0], "stress_GPa": [-7.17, -3.45, 0.0, 3.2, 6.18], "volume_change_per_unit_strain": 1.52, "band_gap_eV": [1.547, 1.685, 1.819, 1.603, 1.396], "charge_0": {"plane": ["(0 1 0)", "(0 1 0)", null, "(0 0 1)", "(0 0 1)"], "change_in_formation_energy_meV": [509, 254, 0, -266, -529], "mean_distance_from_Be_to_its_4_nearest_As_Å": [2.104, 2.115, 2.126, 2.139, 2.152], "mean_distance_from_Si_to_its_4_nearest_As_Å": [2.256, 2.265, 2.274, 2.284, 2.294]}}, "uniaxial_stress_along_[1 1 0]_unless_another_is_named": {"strain_%": [-1.0, 0.0, 1.0], "stress_GPa": [-3.36, 0.0, 3.17], "volume_change_per_unit_strain": 0.75, "band_gap_eV": [1.709, 1.819, 1.705], "charge_0": {"direction": ["[1 0 -1]", null, "[1 1 0]"], "change_in_formation_energy_meV": [117, 0, -132], "mean_distance_from_Be_to_its_4_nearest_As_Å": [2.121, 2.126, 2.133], "mean_distance_from_Si_to_its_4_nearest_As_Å": [2.27, 2.274, 2.279]}}}, "run_times": ["HSE06 relaxation and search for lower states of the perfect supercell, in the DFT code (256 atoms): 41 s on one H200.", "HSE06 relaxation and search for lower states, in the DFT code (256 atoms): 49 s on one H100.", "HSE06 relaxations and searches for lower states under strain of the perfect supercell, in the DFT code, 3 runs (256 atoms): 79 to 138 s each on one H200.", "HSE06 relaxations and searches for lower states under strain of the perfect supercell, in the DFT code, 2 runs (256 atoms): 84 to 144 s each on one H100.", "HSE06 relaxations and searches for lower states under strain, in the DFT code (256 atoms): 344 s on one H100.", "DD-r²SCAN relaxation and search for lower states of the perfect supercell, in the DFT code (256 atoms): 54 s on one H200.", "DD-r²SCAN relaxation and search for lower states, in the DFT code (256 atoms): 70 s on one H100.", "r²SCAN relaxation and search for lower states of the perfect supercell, in the DFT code (256 atoms): 276 s on 16 vCPUs (AMD EPYC).", "r²SCAN relaxation and search for lower states, in the DFT code (256 atoms): 422 s on 16 vCPUs (AMD EPYC 9755)."]}